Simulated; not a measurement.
{"formula": "La3CuO2Se3", "space_group": "Pnma", "property": "Bader charges", "method": {"name": "r²SCAN, with Bader's analysis of the density", "program": "our DFT code", "known_error": "In our tests on over 100 crystals, our DFT code's and VASP's mean charges of an element differed by 0.01 e in the median, and by about 0.3 e at most, in perchlorates, where our DFT code's match a calculation with all the electrons."}, "notes": ["Sites are numbered by element in the order of the structure's list, and are given only where an element's atoms differ by 0.05 e or more.", "A Bader charge is not an oxidation state: in a salt it's usually smaller, and in an alloy it also counts how the atoms share the space.", "Our own script averages the atoms' charges, and gives any maximum of the density on a bond between two like atoms of a non-metal or metalloid to those atoms.", "The remaining notes are on the crystal's structure and ground state.", "r²SCAN puts Cu's and Ag's filled d levels too high, so such a compound's gap is typically 0.6 to 1.1 eV too narrow, and can close."], "values": {"mean_charges_e": {"La": 1.97, "Cu": 0.35, "O": -1.35, "Se": -1.18}, "charges_of_unlike_sites_e": {"La1": 2.05, "La2": 1.99, "La3": 1.86, "Se1": -1.21, "Se2": -1.1, "Se3": -1.23}, "mean_basin_volumes_Å3": {"La": 20.1, "Cu": 14.1, "O": 13.5, "Se": 29.2}}, "structure": {"cell": {"a": 14.538, "b": 4.044, "c": 12.858}, "sites": [["La", "4c", 0.0755, 0.25, 0.0944], ["La", "4c", 0.2962, 0.25, 0.3928], ["La", "4c", 0.3599, 0.25, 0.094], ["Cu", "4c", 0.4123, 0.25, 0.8255], ["O", "4c", 0.2239, 0.25, 0.9914], ["O", "4c", 0.4282, 0.25, 0.4942], ["Se", "4c", 0.0564, 0.25, 0.7671], ["Se", "4c", 0.0872, 0.25, 0.431], ["Se", "4c", 0.2806, 0.25, 0.707]], "relaxed_in": "r²SCAN", "starting_structure": "a guess, made by putting other elements into another crystal's structure, and relaxing or resizing it with learned potentials"}, "ground_state": {"method": "r²SCAN", "program": "our DFT code", "energy_above_hull_meV_per_atom": 0, "magnetic_order": "none"}, "run_times": {"this_property": ["Our DFT code, r²SCAN single point with Bader charges (36 atoms, 81 k-points): 44 s on 16 vCPUs (AMD EPYC)."]}}